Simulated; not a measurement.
{"series": "Adsorption of C4F8 on bixbyite Y₂O₃(111)", "what_changes": "how the surface is ended", "about": "These values are gathered from the members' own records, and the series may have further members that aren't given here. A pair of members is compared in the methods that have both. The methods disagree on it if two put it in opposite orders, each by more than any stated margin, and it's otherwise too close to tell if one is within that margin. Signs are counted likewise. A percentage is null where the mean size is within the margin. Agreement between methods doesn't show that they're right.", "quantities": [{"quantity": "adsorption energy, in eV", "methods_and_checks": ["Plane-wave PAW DFT, with one adsorbate in a periodic slab's cell. A learned potential proposed the poses, r²SCAN+rVV10 relaxed the best, and the other functionals took its lowest structure, which they relaxed again on metals and left as it was elsewhere, so another form may be lower in them. Each value is for the lowest structure found in which the adsorbate stays whole, counted from the clean slab and the free adsorbate, and is negative for binding. A member that reacted in every start, or in effect in its lowest structure, is missing. Reactions weren't searched for and no barrier was calculated, so a member with no remark on a lower product may be only metastable too. Members can also differ in their cell, as each one's coverage shows, and unlike surfaces in their slab's thickness and in how fully they're ended."], "members": [{"member": "bare bixbyite Y₂O₃(111)", "note": "0.5 per nm²; F bonded to the surface's Y at 2.74 Å; its class is unchecked against measurements", "r²SCAN+rVV10": -0.7, "rev-vdW-DF2": -0.49, "RPBE-D3": -0.33, "HSE06-D3": -0.6, "ωB97M-V": -0.69}, {"member": "fluorinated bixbyite Y₂O₃(111), with 3.1 bridging F per nm²", "note": "0.5 per nm²; F bonded to the surface's Y at 2.67 Å; its class is unchecked against measurements", "r²SCAN+rVV10": -0.65, "rev-vdW-DF2": -0.44, "RPBE-D3": -0.28, "HSE06-D3": -0.53, "ωB97M-V": -0.64}, {"member": "hydroxylated bixbyite Y₂O₃(111), with 3.1 bridging OH per nm²", "note": "0.5 per nm²; F bonded to the surface's Y at 2.84 Å; its class is unchecked against measurements", "r²SCAN+rVV10": -0.59, "rev-vdW-DF2": -0.39, "RPBE-D3": -0.27, "HSE06-D3": -0.48, "ωB97M-V": -0.58}], "agreement": {"margin": 0.05, "all methods": {"on_each_member's_sign": {"agree": 3, "disagree": 0}, "on_each_pair's_order": {"agree": 1, "disagree": 0, "too_close_to_tell": 2}}, "rev-vdW-DF2 against r²SCAN+rVV10": {"on_each_member's_sign": {"agree": 3, "disagree": 0}, "on_each_pair's_order": {"agree": 1, "disagree": 0, "too_close_to_tell": 2}, "mean_difference": 0.207, "mean_absolute_difference_as_percent_of_the_mean_size": 32.0, "mean_absolute_difference_in_changes_between_members_as_percent_of_their_mean_size": 9.1}, "RPBE-D3 against r²SCAN+rVV10": {"on_each_member's_sign": {"agree": 3, "disagree": 0}, "on_each_pair's_order": {"agree": 1, "disagree": 0, "too_close_to_tell": 2}, "mean_difference": 0.353, "mean_absolute_difference_as_percent_of_the_mean_size": 54.6, "mean_absolute_difference_in_changes_between_members_as_percent_of_their_mean_size": 45.5}, "HSE06-D3 against r²SCAN+rVV10": {"on_each_member's_sign": {"agree": 3, "disagree": 0}, "on_each_pair's_order": {"agree": 1, "disagree": 0, "too_close_to_tell": 2}, "mean_difference": 0.11, "mean_absolute_difference_as_percent_of_the_mean_size": 17.0, "mean_absolute_difference_in_changes_between_members_as_percent_of_their_mean_size": 18.2}, "ωB97M-V against r²SCAN+rVV10": {"on_each_member's_sign": {"agree": 3, "disagree": 0}, "on_each_pair's_order": {"agree": 2, "disagree": 0, "too_close_to_tell": 1}, "mean_difference": 0.01, "mean_absolute_difference_as_percent_of_the_mean_size": 1.5, "mean_absolute_difference_in_changes_between_members_as_percent_of_their_mean_size": 0.0}}}]}